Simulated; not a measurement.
{"reaction": "RuCl2(CO)3 + Si2H6 → Ru(SiH3)Cl(CO)3 + SiH3Cl", "what": "Silylation in the gas: Cl on Ru changes places with SiH3 on the Si of Si2H6.", "about": "One reaction of two uncharged molecules in the gas. The first is a precursor for atomic layer or chemical vapour deposition, a fragment of one or the product of its earlier exchanges, and the other a co-reactant, etchant, by-product or radical that it may meet. Such reactions run where doses overlap, and are only analogues of those on a surface. The reaction was listed by rule, so the same pair may react faster in another way, and its molecules may never have been made. Each is taken as a monomer, though some, such as BH3 and many of Al's, dimerise. Formulas show which atoms are joined, and no multiple bonds.", "method": {"program": "PySCF 2.15.1, in Gaussian basis sets with density fitting. Elements beyond Kr have scalar-relativistic core potentials, and lighter ones no relativity.", "search": "The learned potential OrbMol-v2 searched each molecule's shapes, conformers and spins. It sought the path from random guesses with the bonds half made, and by drawing the free molecules together, and followed each saddle down on both sides. Isomers of one complex are taken to interconvert freely.", "structures": "The lowest few forms of each molecule and the lowest path's saddles were relaxed in ωB97X-D3(BJ), in def2-TZVP with def2-SVP on C and H. So were that path's intermediates, and the reactants' complex and the deepest one where the potential binds them by over 34 kJ/mol, in one whole spin. That functional also gave the harmonic vibrations (by finite differences), the dipoles, the Mayer bond orders and the Hirshfeld charges, whose free atoms are spherical, spin-restricted Hartree–Fock ones.", "energies": "Single points on those structures in def2-TZVPD, with no counterpoise correction. ωB97M-V is the main method, and each molecule has the spin that is lowest in it. Open shells are unrestricted, and so is a singlet saddle, pair's complex or molecule with a partly filled d shell, where ωB97X-D3(BJ) finds that lower. Those states were tested for stability only in that functional, from which the others start. The d⁰ molecules of Cr, Ru and Os were tested too, unless a doubt says otherwise, but are taken as open shells only where all four functionals prefer that by 8 kJ/mol or more, since exact exchange favours it. Other singlet molecules are restricted and untested. r²SCAN has no exact exchange, and usually puts barriers too low. Spin–orbit coupling is left out, but for the levels of free O, OH and halogen atoms, which are from separate first-order PBE0 runs in our DFT code.", "CCSD(T)": "On restricted Hartree–Fock orbitals with a frozen core, in def2-TZVPP, plus MP2's change on going to def2-QZVPP. It isn't extrapolated to a complete basis. Transition metals' outer s and p shells, and the d shells of Ga to Br and In to I, are correlated in these valence bases with no counterpoise correction, which overbinds their saddles and complexes (by up to 26 kJ/mol, or 39%, in a few tests in MP2).", "thermal_terms": "Ideal gases at 1 bar, of rigid rotors with unscaled harmonic vibrations, each in one conformer. The entropy of modes under about 100 cm⁻¹ is damped by Grimme's formula. All the methods share these terms.", "rates": "Transition-state theory from the free reactants over each saddle, with Eckart's tunnelling. That is in series with their meeting, as hard spheres 5 Å across, and with the products' parting, by detailed balance with such a meeting (or for a single product, with its falling apart at kT/h). They're forward rates, in the limit of high pressure, with any complex in a steady state. An error of 10 kJ/mol changes one eightfold at 300 °C. The shared entropies' error can be tenfold too, and isn't in the spread."}, "known_errors": ["Against measurements on small molecules, ωB97M-V missed three of our five marks. Its reaction enthalpies are off by 7 kJ/mol on average (8%) in 27 cases with no transition metal, which passed, and by 20 (24%) in 14 with one, which missed. Its 16 rates of abstraction are off threefold on average, which passed. Its 12 other rates are off twentyfold, and their changes between like cases by 106%, which missed. The worst are its only two of transition metals: Ti(NMe2)4 with NH3 is ten million times too slow, for no known reason, and Fe(CO)4 with H2, which changes spin, 20,000 times too fast. Its 20 activation energies are off by 7 kJ/mol (42%), which missed. In that order CCSD(T), which lacks that Ti case, is off by 6%, 16%, elevenfold, eightfold and 21%. Four more cases have no calculated rate. Nearly all the rates are of silanes and germanes, and none is of Mo, W, Ru, Rh or Ir, nor of an exchange between centres, a silylation, an addition to an oxo or a transfer of O.", "In 47 random cases with a rate, most of them small, a separate search from other random starts gave one over ten times higher in 1 (2%), by 300,000 times, and over ten times lower in 2.", "DFT refines only the potential's lowest saddle for a stage, unless that fails. "], "molecules": {"RuCl2(CO)3": {"spin": "singlet", "reacting_bonds": ["Ru–Cl 2.31 Å, order 0.95"], "charges_e": ["Ru +0.39"], "dipole_D": 5.61, "symmetry_number": 1}, "Si2H6": {"spin": "singlet", "reacting_bonds": ["Si–Si 2.33 Å, order 0.95"], "charges_e": ["Si +0.20"], "dipole_D": 0.0, "symmetry_number": 6}, "Ru(SiH3)Cl(CO)3": {"spin": "singlet", "reacting_bonds": ["Ru–Si 2.33 Å, order 1.00"], "charges_e": ["Ru +0.23"], "dipole_D": 2.77, "symmetry_number": 1}, "SiH3Cl": {"spin": "singlet", "reacting_bonds": ["Si–Cl 2.05 Å, order 1.13"], "charges_e": ["Si +0.34"], "dipole_D": 1.34, "symmetry_number": 3}}, "reaction_enthalpy_at_298_K_kJ_mol": {"ωB97M-V": -128.1, "PW6B95-D3(BJ)": -121.2, "PBE0-D3(BJ)": -115.2, "r²SCAN-D4": -108.7, "CCSD(T)": -132.4, "range": "23.7 kJ/mol, 20% of their mean size", "signs": "agree"}, "of_which_zero_point_kJ_mol": 3.4, "reaction_entropy_at_298_K_J_mol_K": 1.0, "ωB97M-V_reaction_free_energy_at_1_bar_kJ_mol": {"100 °C": -128.1, "200 °C": -127.5, "300 °C": -126.7, "400 °C": -125.8}, "paths": [{"whole_spin": "singlet", "tries": 240, "path": "The lowest that one search found. A lower one may exist.", "another_search": "Those tries were in two searches, and the other's path is 2.8 powers of ten slower at 300 °C in ωB97M-V.", "stages": [{"saddle_between": "the reactants' complex and the products' complex, by descents on the potential, whose saddle is like this one", "imaginary_mode_cm-1": "153i", "enthalpy_over_the_free_reactants_at_298_K_kJ_mol": {"ωB97M-V": -36.4, "PW6B95-D3(BJ)": -27.1, "PBE0-D3(BJ)": -21.3, "r²SCAN-D4": -5.7, "range": "30.7 kJ/mol, 136% of their mean size", "signs": "agree"}, "of_which_zero_point_kJ_mol": 11.0, "entropy_at_298_K_J_mol_K": -190.2, "parting": ["Ru–Cl 2.43 Å, order 0.55", "Si–Si 2.88 Å, order 0.22"], "forming": ["Ru–Si 2.44 Å, order 0.75", "Si–Cl 2.25 Å, order 0.72"], "other_bonds_between_the_two": ["Ru–Si 2.78 Å, order 0.33"], "charge_on_the_first_reactants_atoms_e": 0.08, "structure_Å": "Ru 0.00 0.00 0.00; C -1.48 1.06 0.75; O -2.38 1.65 1.09; C 1.46 -0.93 -0.95; O 2.29 -1.43 -1.52; C -1.27 -1.30 -0.49; O -2.04 -2.07 -0.81; Cl -0.45 1.16 -2.07; Cl 1.68 1.68 0.49; Si 0.81 1.01 2.46; H 2.13 0.86 3.09; H -0.09 0.10 3.24; H 0.17 2.33 2.65; Si 0.43 -1.74 1.66; H 0.72 -2.99 0.88; H 1.62 -1.57 2.54; H -0.76 -2.02 2.50"}], "lowest_complexes_found": [{"what": "the products' complex", "enthalpy_over_the_free_reactants_at_298_K_kJ_mol": {"ωB97M-V": -170.1, "PW6B95-D3(BJ)": -153.4, "PBE0-D3(BJ)": -151.8, "r²SCAN-D4": -139.2, "range": "30.9 kJ/mol, 20% of their mean size", "signs": "agree"}, "entropy_at_298_K_J_mol_K": -164.6, "parting": ["Ru–Cl 3.85 Å, order 0.00", "Si–Si 5.17 Å, order 0.03"], "forming": ["Ru–Si 2.39 Å, order 0.84", "Si–Cl 2.03 Å, order 1.18"], "other_bonds_between_the_two": ["Ru–Si 2.90 Å, order 0.23", "Ru–H 1.81 Å, order 0.29"], "charge_on_the_first_reactants_atoms_e": -0.01}, {"what": "the reactants' complex", "enthalpy_over_the_free_reactants_at_298_K_kJ_mol": {"ωB97M-V": -84.2, "PW6B95-D3(BJ)": -74.5, "PBE0-D3(BJ)": -71.4, "r²SCAN-D4": -57.8, "range": "26.4 kJ/mol, 37% of their mean size", "signs": "agree"}, "entropy_at_298_K_J_mol_K": -169.1, "parting": ["Ru–Cl 2.38 Å, order 0.84", "Si–Si 2.32 Å, order 0.94"], "forming": ["Ru–Si 2.84 Å, order 0.25", "Si–Cl 3.22 Å, order 0.06"], "other_bonds_between_the_two": ["Ru–H 1.74 Å, order 0.37"], "charge_on_the_first_reactants_atoms_e": 0.0}]}], "rates": {"°C": [100, 200, 300, 400], "log10_rate_constant_cm3_per_molecule_and_s": {"ωB97M-V": [-11.3, -12.2, -12.8, -13.1], "PW6B95-D3(BJ)": [-12.6, -13.2, -13.6, -13.9], "PBE0-D3(BJ)": [-13.4, -13.9, -14.1, -14.3], "r²SCAN-D4": [-15.6, -15.6, -15.6, -15.5], "range": [4.3, 3.4, 2.8, 2.4]}, "ωB97M-V_log10_chance_per_collision": [-1.8, -2.7, -3.3, -3.8], "ωB97M-V_limited_at_300_°C_by": "a saddle", "ωB97M-V_tunnelling_factor_at_the_highest_saddle": [1.0, 1.0, 1.0, 1.0]}, "doubts": ["Some of these results are doubtful; see the notes after them."], "notes_on_the_results": {"doubts": ["Its highest saddle lies below the free reactants in electronic energy, where transition-state theory overstates the rate. No barrier was sought on the way into the complex before it."]}, "run_times": ["search over shapes, conformers and spins, with the learned potential OrbMol-v2, 4 runs (5 to 12 atoms): 12 to 46 s each on 4 vCPUs (AMD EPYC, Intel Xeon).", "ωB97X-D3(BJ) relaxations and vibrations, and single points in four functionals, in PySCF, 2 runs (9 to 12 atoms): 884 to 2,618 s each on 8 vCPUs (AMD EPYC, Intel Xeon).", "ωB97X-D3(BJ) relaxations and vibrations, and single points in four functionals, in PySCF, 2 runs (5 to 8 atoms): 37 to 60 s each on 4 vCPUs (AMD EPYC).", "search for a reaction's path, with the learned potential OrbMol-v2, 2 runs (17 atoms): 638 to 1,626 s each on 16 vCPUs (AMD EPYC).", "ωB97X-D3(BJ) saddle search and vibrations, and single points in four functionals, in PySCF, 2 runs (17 atoms): 1,055 to 7,927 s each on 16 vCPUs (AMD EPYC).", "ωB97X-D3(BJ) relaxation of a complex, its vibrations, and single points in four functionals, in PySCF, 3 runs (17 atoms): 1,863 to 2,305 s each on 16 vCPUs (AMD EPYC).", "CCSD(T) in a triple-zeta basis, and MP2 in that and a quadruple-zeta one, in PySCF (9 atoms): 2,289 s on 16 vCPUs (AMD EPYC).", "CCSD(T) in a triple-zeta basis, and MP2 in that and a quadruple-zeta one, in PySCF, 2 runs (5 to 8 atoms): 24 to 59 s each on 4 vCPUs (AMD EPYC).", "CCSD(T) in a triple-zeta basis, and MP2 in that and a quadruple-zeta one, in PySCF (12 atoms): 2,542 s on 32 vCPUs (Intel Xeon)."]}